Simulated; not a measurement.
{"series": "Ordered monolayers: R = dodecyl; α-quartz SiO₂(0001) with 9.7 geminal silanols per nm²; 3.25 molecules per nm²", "what_changes": "the head", "about": "These values are gathered from the members' own records, and the series may have further members that aren't given here. A pair of members is compared in the methods that have both. The methods disagree on it if two put it in opposite orders, each by more than any stated margin, and it's otherwise too close to tell if one is within that margin. Signs are counted likewise. A percentage is null where the mean size is within the margin. Agreement between methods doesn't show that they're right.", "quantities": [{"quantity": "the energy of the equation, per molecule, in eV", "members": [{"member": "O–H* + R–Si(OH)₃ → O–Si(OH)₂R* + H₂O", "rev-vdW-DF2": -1.2, "r²SCAN+rVV10": -1.27, "optB88-vdW": -1.72, "BEEF-vdW": -0.82}, {"member": "O–H* + R–SiMe₂(NMe₂) → O–SiMe₂R* + HNMe₂", "rev-vdW-DF2": -0.98, "r²SCAN+rVV10": -1.09, "optB88-vdW": -1.52, "BEEF-vdW": -0.65}], "agreement": {"margin": 0.1, "r²SCAN+rVV10 against rev-vdW-DF2": {"on_each_member's_sign": {"agree": 2, "disagree": 0}, "on_each_pair's_order": {"agree": 1, "disagree": 0}, "mean_difference": -0.09, "mean_absolute_difference_as_percent_of_the_mean_size": 8.3, "mean_absolute_difference_in_changes_between_members_as_percent_of_their_mean_size": 18.2}, "optB88-vdW against rev-vdW-DF2": {"on_each_member's_sign": {"agree": 2, "disagree": 0}, "on_each_pair's_order": {"agree": 1, "disagree": 0}, "mean_difference": -0.53, "mean_absolute_difference_as_percent_of_the_mean_size": 48.6, "mean_absolute_difference_in_changes_between_members_as_percent_of_their_mean_size": 9.1}, "BEEF-vdW against rev-vdW-DF2": {"on_each_member's_sign": {"agree": 2, "disagree": 0}, "on_each_pair's_order": {"agree": 1, "disagree": 0}, "mean_difference": 0.355, "mean_absolute_difference_as_percent_of_the_mean_size": 32.6, "mean_absolute_difference_in_changes_between_members_as_percent_of_their_mean_size": 22.7}}}, {"quantity": "the change of work function, in eV"}]}